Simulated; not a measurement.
{"formula": "Ra4PbS5", "space_group": "I4", "property": "Bader charges", "method": {"name": "r²SCAN+rVV10, with Bader's analysis of the density", "program": "our DFT code", "known_error": "In our tests on over 100 crystals, our DFT code's and VASP's mean charges of an element differed by 0.01 e in the median, and by about 0.3 e at most, in perchlorates, where our DFT code's match a calculation with all the electrons."}, "notes": ["Sites are numbered by element in the order of the structure's list, and are given only where an element's atoms differ by 0.05 e or more.", "A Bader charge is not an oxidation state: in a salt it's usually smaller, and in an alloy it also counts how the atoms share the space.", "Our own script averages the atoms' charges, and gives any maximum of the density on a bond between two like atoms of a non-metal or metalloid to those atoms.", "The values leave out spin–orbit coupling.", "The remaining notes are on the crystal's structure and ground state.", "Nearly all the compounds of Ra from which the hull is built are copies of like elements' compounds, so a missing competing phase is likelier than usual.", "The gap in r²SCAN+rVV10 is typically 20 to 30% too narrow, by our tests.", "With spin–orbit coupling a gap in r²SCAN+rVV10 is usually too narrow, so it needn't be nearer the real one than the gap without."], "values": {"mean_charges_e": {"Ra": 1.5, "Pb": 0.98, "S": -1.39}, "charges_of_unlike_sites_e": {"S1": -1.29, "S2": -1.42}, "mean_basin_volumes_Å3": {"Ra": 32.0, "Pb": 29.1, "S": 36.6}}, "structure": {"cell": {"a": 10.205, "c": 6.537}, "sites": [["Ra", "8c", 0.0999, 0.298, 0], ["Pb", "2a", 0, 0, 0.4773], ["S", "2a", 0, 0, 0.0637], ["S", "8c", 0.0959, 0.2908, 0.4994]], "relaxed_in": "r²SCAN+rVV10", "starting_structure": "a guess, made by putting other elements into another crystal's structure, with its cell estimated from like compounds, by learned potentials and a fit to DFT's volumes"}, "ground_state": {"method": "r²SCAN+rVV10", "program": "our DFT code", "energy_above_hull_meV_per_atom": 10, "magnetic_order": "none"}, "run_times": {"this_property": ["Our DFT code, r²SCAN+rVV10 single point with Bader charges (10 atoms, 108 k-points): 84 s on 4 vCPUs (Intel Xeon)."]}}